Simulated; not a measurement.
{"property": "cleavage with guests", "host": "Ru", "host_structure": "hcp", "plane": "(0 0 0 1)", "guest": "Mo on Ru sites", "coverage": "3.95 per nm², which is 1 in 4 of the plane's own cells", "series": ["The cleavage of hcp Ru on (0 0 0 1), with guests on Ru sites, 1 in 4 cells", "The cleavage of hcp Ru on (0 0 0 1), with Mo on Ru sites"], "definition": "The guests lie in an ordered sheet at the cut. The work of separation is the energy to part the crystal at a cut, per unit area, and so is the sum of the two new faces' energies. The rigid one moves the two sides apart with no atom relaxed, and the traction is its slope with the opening. The relaxed work's change for each guest is the guest's energy on the new face less that in the crystal, which is the segregation energy in Rice and Wang's theory of embrittlement. A negative one weakens the crystal. The number of guests is fixed, as in a fast fracture, and every cell is neutral. The relaxed work takes them from their lowest form in the crystal to their lowest on a face, and the rigid one parts the crystal as it has relaxed around them. The rigid values are those of one cut. The cut one layer further along, or one that leaves the guests on the other half, can be weaker. Other defects of the same atoms in the crystal, such as an interstitial guest beside a vacancy, weren't searched, and may be lower. The z axis is the plane's normal, so a slab's upper face is (0 0 0 1).", "method": "r²SCAN in VASP 6.6.1 (a patched build), on 32 sites that are 17.0 Å thick, in a cell of 5.41 × 5.41 Å at 60°, with about 12.5 Å of vacuum once they're apart. The learned potential PET-MAD ranked the plane's cuts, of which r²SCAN's lowest was taken, and searched the clean faces for a reconstruction in this cell. It then relaxed the guest from the faces' outermost Ru sites, and from each sort of Ru site in the crystal, in 22 relaxations. r²SCAN relaxed the lowest forms, and every value and structure here is DFT's. In the crystal the plane's lattice and the cell's lean were held, and its height relaxed on the coarser mesh, so the traction at no opening isn't quite zero. Moments were tried with the guest in the crystal and on a face. In the guest's relaxations, the host's own atoms were given moments only on a face whose clean form has some. Proposed forms in which a layer peels off, or a whole dense plane of a clean face slides onto other sites, were left out, since in a metastable crystal they begin another phase. The slab's middle, with 8 of its atoms, was held as in the crystal. The rest was relaxed on 25 k-points, and the energy is on 75 k-points, with Methfessel–Paxton smearing of 0.16 eV and, where its faces differ, a dipole correction. A relaxation had that only if the slab has a gap and its two vacuum levels differ by over 1 eV. The closed cell has the same points in the plane, and its cut was opened by lengthening its third vector, with fewer points along that as it opens, which can move the curve's tail by up to 3% of the work. All values are from plane waves to 600 eV and the PAW datasets Ru_sv_GW and Mo_sv_GW. Stresses were corrected for the basis's Pulay stress. Moments, parallel on each face, were tried on any d elements among the atoms that lose bonds. A magnetic state is given if it's over 4 meV lower, so where moments are just setting in, a traction can be too high by a few per cent of the peak. PBEsol, RPBE and r²SCAN+rVV10 repeated the key energies, and the traction at r²SCAN's peak, as single points on its structures, strained to their own lattices, but for r²SCAN+rVV10, which is on r²SCAN's. The other functionals had the starting moments of r²SCAN's magnetic states, and tried no others. Bader's charges are from critic2. Neighbours are listed out to 3.22 Å, or to 1.22 times the nearest one's distance if that is more, and gaps are those on the k-mesh. There is no spin–orbit coupling, zero-point motion or temperature.", "known_errors": "On the cases calculated so far, the main method missed its check against published measurements, most of them taken from abstracts or at second hand: against solutes' measured enthalpies of segregation to elements' surfaces, the sign was right in 63 of 69. The size was off by 85% (0.33 eV) at the median of 30, and typically 1.7 times the measured one, and the order was right in 87% of the pairs whose measurements differ by over 30%. In a few tests, a finer k-mesh, a thicker slab or single points in a second code, our DFT code, moved a guest's change in the relaxed work by about 0.01 eV, or under 1% of its cell's work. A harder search of 9 random cases moved none by over 0.01 eV. Those forms are included, but a face, or a guest on a site, may have a lower one too. The changes in the rigid work and the traction depend far more on the guest's form, and on how it lies to the cut: with N in AlN, two equally low forms give the first as 0.0 and −1.0 eV. ", "change_in_the_relaxed_work_eV_per_guest": {"r2SCAN": 0.04, "PBEsol": 0.02, "RPBE": 0.09, "r2SCAN+rVV10": 0.05}, "agreement_on_that_change": "A method is within 0.03 eV of zero, so the sign is unsure. The methods span 0.07 eV, or 140% of their mean size.", "change_in_the_relaxed_work_percent": {"r2SCAN": 0.5, "PBEsol": 0.2, "RPBE": 1.1, "r2SCAN+rVV10": 0.5}, "change_in_the_rigid_work_eV_per_guest": {"r2SCAN": 0.07, "PBEsol": 0.05, "RPBE": 0.12, "r2SCAN+rVV10": 0.05}, "change_in_the_peak_traction_percent": {"r2SCAN": -0.1, "PBEsol": -0.2, "RPBE": 0.2, "r2SCAN+rVV10": -0.3}, "agreement_on_the_traction's_change": "Every method is within 1.5 percentage points of zero.", "relaxed_work_of_separation_J_per_m2": {"with_guests": {"r2SCAN": 5.76, "PBEsol": 6.14, "RPBE": 4.92, "r2SCAN+rVV10": 6.56}, "clean": {"r2SCAN": 5.74, "PBEsol": 6.12, "RPBE": 4.87, "r2SCAN+rVV10": 6.53}}, "peak_traction_GPa": {"with_guests": {"r2SCAN": 39.6, "PBEsol": 42.0, "RPBE": 35.0, "r2SCAN+rVV10": 41.9}, "clean": {"r2SCAN": 39.6, "PBEsol": 42.1, "RPBE": 34.9, "r2SCAN+rVV10": 42.0}}, "cut": {"bonds_broken_in_the_cell": "12 Ru–Ru of 2.64 Å", "outermost_atoms": "4 Ru on both faces", "gap_between_its_atomic_planes_ang": 2.13}, "perfect_crystal_r2SCAN": {"space_group": "P6_3/mmc (194)", "conventional_cell_to_which_the_indices_refer": {"a_ang": 2.704, "c_ang": 4.26, "gamma": 120.0}, "atoms": [{"element": "Ru", "neighbours_ang": "6 Ru at 2.641, 6 Ru at 2.704", "bader_charge_e": 0.0}]}, "guest_in_the_crystal_r2SCAN": {"distance_from_the_cut's_middle_ang": 1.08, "neighbours_ang": "6 Ru at 2.664, 6 Ru at 2.704", "bader_charge_e": 0.84, "expansion_along_the_normal_on_the_coarser_mesh_ang": -0.01, "that_on_the_finer_mesh_estimated_from_its_remaining_stress_ang": 0.05, "starts_on_the_coarser_mesh": [{"start": "one of the search's", "ended": "as the one given"}], "structure": {"cell_ang": [[5.408, 0.0, 0.0], [2.704, 4.684, 0.0], [0.0, 0.0, 17.028]], "atoms_ang": ["Ru -1.352 -0.792 1.086", "Ru -1.352 0.781 3.191", "Ru -1.352 -0.780 5.328", "Ru -1.352 0.781 7.450", "Ru -1.352 -0.780 9.572", "Ru -1.352 0.781 11.709", "Ru -1.352 -0.792 13.813", "Ru 0.010 1.567 1.086", "Ru -0.010 3.129 3.211", "Ru -0.001 1.561 5.328", "Ru -0.003 3.124 7.450", "Ru -0.001 1.561 9.572", "Ru -0.010 3.129 11.688", "Ru 0.010 1.567 13.813", "Ru -0.011 3.129 15.964", "Ru 1.352 -0.781 1.068", "Ru 1.352 0.769 3.211", "Ru 1.352 -0.781 5.328", "Ru 1.352 0.777 7.450", "Ru 1.352 -0.781 9.572", "Ru 1.352 0.769 11.688", "Ru 1.352 -0.781 13.832", "Ru 1.352 0.768 15.964", "Ru 2.694 1.567 1.086", "Ru 2.715 3.129 3.211", "Ru 2.705 1.561 5.328", "Ru 2.707 3.124 7.450", "Ru 2.705 1.561 9.572", "Ru 2.715 3.129 11.688", "Ru 2.694 1.567 13.813", "Ru 2.716 3.129 15.964", "Mo -1.352 0.781 15.964"]}}, "guest_on_a_face_r2SCAN": {"face": "upper", "height_over_the_host's_outermost_atom_ang": -0.01, "neighbours_ang": "3 Ru at 2.581, 6 Ru at 2.704", "bader_charge_e": 0.7, "work_function_eV": 4.97, "starts_on_the_coarser_mesh": [{"start": "one of the search's", "ended": "as the one given"}], "structure": {"cell_ang": [[5.408, 0.0, 0.0], [2.704, 4.684, 0.0], [0.0, 0.0, 27.4]], "atoms_ang": ["Ru -1.351 -0.781 6.338", "Ru -1.351 0.781 8.380", "Ru -1.351 -0.782 10.520", "Ru -1.351 0.781 12.641", "Ru -1.351 -0.781 14.771", "Ru -1.351 0.781 16.900", "Ru -1.351 -0.777 19.034", "Ru 0.001 1.561 6.338", "Ru 0.001 3.123 8.378", "Ru 0.003 1.562 10.520", "Ru 0.001 3.122 12.641", "Ru 0.001 1.561 14.771", "Ru -0.012 3.130 16.887", "Ru -0.002 1.559 19.034", "Ru -0.009 3.128 21.101", "Ru 1.353 -0.781 6.337", "Ru 1.353 0.780 8.378", "Ru 1.353 -0.781 10.520", "Ru 1.353 0.781 12.641", "Ru 1.353 -0.781 14.771", "Ru 1.353 0.766 16.887", "Ru 1.353 -0.781 19.055", "Ru 1.353 0.769 21.101", "Ru 2.706 1.561 6.338", "Ru 2.706 3.123 8.378", "Ru 2.704 1.562 10.520", "Ru 2.705 3.122 12.641", "Ru 2.705 1.561 14.771", "Ru 2.718 3.130 16.887", "Ru 2.708 1.559 19.034", "Ru 2.715 3.128 21.101", "Mo -1.351 0.781 21.092"]}}, "clean_slab_r2SCAN": {"work_function_eV": 4.99, "largest_move_from_the_crystal's_sites_ang": 0.09}, "rigid_opening_with_guests_r2SCAN": {"columns": ["opening_ang", "energy_J_per_m2", "traction_GPa"], "rows": ["0 | 0.0 | -0.98", "0.25 | 0.472 | 32.3", "0.45 | 1.199 | 39.0", "0.54 | 1.552 | 39.6", "0.65 | 1.982 | 38.9", "0.9 | 2.904 | 34.5", "1.4 | 4.314 | 22.1", "2.2 | 5.437 | 7.93", "apart | 5.959 | –"]}, "rigid_opening_clean_r2SCAN": {"columns": ["opening_ang", "energy_J_per_m2", "traction_GPa"], "rows": ["0 | 0.0 | 0.15", "0.25 | 0.514 | 33.9", "0.45 | 1.261 | 39.5", "0.5 | 1.456 | 39.6", "0.65 | 2.04 | 38.6", "0.9 | 2.95 | 34.0", "1.4 | 4.334 | 21.6", "2.2 | 5.421 | 7.57", "apart | 5.916 | –"]}, "run_times": ["r²SCAN relaxation of the crystal, in VASP (2 atoms): 491 s on 16 vCPUs (AMD EPYC).", "a search of cuts and their faces on the learned potential PET-MAD (8 atoms): 147 s on 16 vCPUs (AMD EPYC).", "r²SCAN relaxation of a slab, in VASP (8 atoms): 353 s on 16 vCPUs (AMD EPYC).", "r²SCAN trial of moments, in VASP (8 atoms): 485 s on 16 vCPUs (AMD EPYC).", "r²SCAN relaxation of a slab, from a shake, in VASP (8 atoms): 817 s on 16 vCPUs (AMD EPYC).", "a search of faces in a wider cell on the learned potential PET-MAD (32 atoms): 318 s on 16 vCPUs (AMD EPYC).", "r²SCAN relaxation of a slab, in VASP, 2 runs (32 atoms): 569 to 2,267 s each on 32 vCPUs (AMD EPYC, Intel Xeon).", "r²SCAN trial of moments, in VASP, 3 runs (32 atoms): 1,539 to 3,075 s each on 32 vCPUs (AMD EPYC).", "r²SCAN relaxation of a slab, from a shake, in VASP (32 atoms): 7,187 s on 32 vCPUs (AMD EPYC).", "a search of a guest's sites on the learned potential PET-MAD (32 atoms): 71 s on 16 vCPUs (Intel Xeon).", "r²SCAN single point of the closed cell, in VASP, 3 runs (32 atoms): 388 to 1,625 s each on 32 vCPUs (AMD EPYC, Intel Xeon).", "r²SCAN single point of a slab, in VASP, 4 runs (32 atoms): 1,122 to 4,011 s each on 32 vCPUs (AMD EPYC, Intel Xeon).", "r²SCAN single point of a partly opened cut, in VASP, 14 runs (32 atoms): 675 to 1,473 s each on 32 vCPUs (AMD EPYC, Intel Xeon).", "PBEsol relaxation of the crystal, in VASP (2 atoms): 73 s on 16 vCPUs (AMD EPYC).", "PBEsol single point of the closed cell, in VASP, 2 runs (32 atoms): 603 to 732 s each on 32 vCPUs (AMD EPYC).", "PBEsol single point of a slab, in VASP, 4 runs (32 atoms): 513 to 764 s each on 32 vCPUs (AMD EPYC, Intel Xeon).", "PBEsol single point of a partly opened cut, in VASP, 2 runs (32 atoms): 635 to 891 s each on 32 vCPUs (AMD EPYC).", "RPBE relaxation of the crystal, in VASP (2 atoms): 80 s on 16 vCPUs (AMD EPYC).", "RPBE single point of the closed cell, in VASP, 2 runs (32 atoms): 511 to 591 s each on 32 vCPUs (AMD EPYC, Intel Xeon).", "RPBE single point of a slab, in VASP, 4 runs (32 atoms): 513 to 811 s each on 32 vCPUs (AMD EPYC, Intel Xeon).", "RPBE single point of a partly opened cut, in VASP, 2 runs (32 atoms): 788 to 928 s each on 32 vCPUs (AMD EPYC).", "r²SCAN+rVV10 single point of the closed cell, in VASP, 2 runs (32 atoms): 766 to 1,037 s each on 32 vCPUs (AMD EPYC).", "r²SCAN+rVV10 single point of a slab, in VASP, 4 runs (32 atoms): 769 to 1,653 s each on 32 vCPUs (AMD EPYC, Intel Xeon).", "r²SCAN+rVV10 single point of a partly opened cut, in VASP, 2 runs (32 atoms): 1,121 to 1,291 s each on 32 vCPUs (Intel Xeon).", "r²SCAN relaxation of the crystal with its guest, in VASP (32 atoms): 1,658 s on 32 vCPUs (AMD EPYC)."]}